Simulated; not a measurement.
{"material": "Fm-3m NdN(100) on P6₃/mmc Li₃As(0001)", "family": "junctions of semiconductors and insulators", "design": {"substrate": "Li3As", "film": "NdN", "fit": 1}, "method": "One abrupt interface between two stoichiometric slabs in vacuum, at 0 K, with the film strained to the substrate. Indices are on the axes of each space group's standard setting. Each crystal was relaxed beforehand in r²SCAN+rVV10 in VASP. The learned potential PET-MAD ranked its faces and endings, and with D3 chose the arrangement, and but for magnetic metals and some other magnets set the film's thinning and inner displacements and each slab's far face, which DFT holds as they are. r²SCAN+rVV10 in our DFT code (PAW, 480 eV, dipole correction) relaxed up to 6 Å on each side of the interface, and the same atoms of each slab alone, for up to three pairs of endings. The values are those of the pair with the highest work of separation less the cost of its two cuts, which is the potential's less what the bare slabs gain in DFT. Band edges are those of the unstrained bulk crystals in HSE06, plus any spin–orbit shift from r²SCAN in VASP, lined up by the atoms' potentials in each slab's middle, and followed to the interface along any field there.", "check_against_measurements": {"summary": "The valence offsets were compared with published measurements on 103 pairs, whatever face was measured, and the conduction offsets on 40, many of them derived from measured gaps. They were 0.91 and 0.93 eV off (root mean square). Half of the valence offsets were within 0.38 eV, but 19 missed by over 1 eV, and the worst by 3.9 eV. Sorted afterwards, those with a face that is said to be made neutral by a partly filled plane, or with a warning of a field, did no better than predicting no change, and those with a gap of over 6 eV were about 1.2 eV off. The work and the dipole are unchecked. About a fifth of the library was added after this comparison: most of its magnets, ordered alloys and semimetals, every crystal of over 24 atoms, and those with Pr, Nd or a noble gas.", "properties": {"valence offset": {"bar": "missed, with a mean error in a change of 0.92 eV, against a bar of 0.35 and 1.76 for predicting no change", "least_change_taken_as_resolved": "0.95 eV"}, "conduction offset": {"bar": "missed, with a mean error in a change of 0.70 eV, against a bar of 0.35 and 1.42 for predicting no change", "least_change_taken_as_resolved": "0.95 eV"}}}, "warnings": ["The 4f electrons of Nd are held in the core, as for a trivalent atom, by pslibrary's PAW files with an added f projector that was set by agreement with VASP.", "In real NdN, 4f levels can lie inside this gap, which may then be narrower, and neither code has them.", "Nothing tests how far the two crystals would react in time, or whether this interface could be grown. Other faces, endings or oxygen contents can give very different values."], "caution": "Some of these results are doubtful; see the notes after them.", "substrate": {"formula": "Li3As", "space_group": "P6_3/mmc", "lattice_lengths_A": [4.345, 4.345, 7.748], "face": "(0001)", "cells_in_the_ending": 1, "outer_planes_before_relaxing": "Li, LiAs at 1.3 Å, Li at 2.6 Å", "on_the_relaxed_bare_face": "each element's outermost atom lies at a depth of 0.0 Å for Li and 1.1 Å for As", "hse06_gap_eV": 1.08, "r2scan_rvv10_gap_without_spin_orbit_coupling_eV": 0.99, "spin_orbit_coupling_included": true, "bare_ionisation_energy_eV": 3.24, "bare_electron_affinity_eV": 2.16}, "film": {"formula": "NdN", "space_group": "Fm-3m", "lattice_lengths_A": [5.144, 5.144, 5.144], "face": "(100)", "cells_in_the_ending": 1, "outer_planes_before_relaxing": "NdN, NdN at 2.6 Å", "on_the_relaxed_bare_face": "each element's outermost atom lies at a depth of 0.0 Å for Nd and 0.1 Å for N", "note": "The lattice lengths are the unstrained crystal's, and the bare levels the strained film's.", "hse06_gap_eV": 0.5, "r2scan_rvv10_gap_without_spin_orbit_coupling_eV": 0.09, "spin_orbit_coupling_included": true, "bare_ionisation_energy_eV": 3.82, "bare_electron_affinity_eV": 3.32}, "fit": "6 cells of NdN(100) on 5 of Li₃As(0001), with [01-1] along [1-100], in 81.7 Å² and 228 atoms; the film is strained by +3.4% and −0.5% in the plane and −0.6% along its normal", "values": {"valence_offset_eV": -0.37, "conduction_offset_eV": -0.95, "work_of_separation_J_per_m2": 1.26, "shortest_distance_across_A": 1.93, "interface_dipole_eV": 0.21, "alignment": "staggered (type II), with the lower conduction edge in NdN and the higher valence edge in Li₃As"}, "standard_errors": {"valence_offset_eV": 0.2, "conduction_offset_eV": 0.2, "interface_dipole_eV": 0.2}, "definitions": {"valence_offset_eV": "The film's valence edge less the substrate's.", "conduction_offset_eV": "The film's conduction edge less the substrate's.", "work_of_separation_J_per_m2": "The energy to part the interface into two relaxed slabs, with the film still strained.", "shortest_distance_across_A": "The shortest distance between an atom of the substrate and one of the film.", "interface_dipole_eV": "How far joining raises the film's levels against the substrate's, from where a common vacuum level puts them.", "standard_errors": "Rough allowances for tied endings, a field in a slab, charge in r²SCAN's bands or a semimetal's gap on the k-mesh. They aren't statistical, and leave out the method's own error."}, "search": ["the learned potential PET-MAD, with D3's dispersion, relaxed 32 placings, and has a work of separation of 1.40 J/m² for this one", "Li₃As ends, before relaxing and in one cell of its face, in Li, LiAs at 1.3 Å, Li at 2.6 Å", "NdN ends, before relaxing and in one cell of its face, in NdN, NdN at 2.6 Å", "the potential has no spin, and was given La in place of Nd"], "other_endings": [], "bonding": "shortest distance across 1.93 Å (N–Li, the film's atom first); contacts within 1.17 times their covalent radii and 0.7 Å of both atoms' shortest: N–Li 7.3 per nm² at 1.93–2.18 Å, Nd–As 7.3 per nm² at 3.19–3.60 Å, Nd–Li 2.4 per nm² at 3.72–3.74 Å", "structure": {"cell_A": [[0.0, 7.526, 0.0], [-10.862, -3.763, 0.0], [0.0, 0.0, 57.6]], "symbols": "Li Li As Li Li Li As Li Li Li As Li Li Li As Li Li Li As Li Li Li As Li Li Li As Li Li Li As Li Li Li As Li Li Li As Li Li Li As Li Li Li As Li Li Li As Li Li Li As Li Li Li As Li Li Li As Li Li Li As Li Li Li As Li Li Li As Li Li Li As Li Li Li As Li Li Li As Li Li Li As Li Li Li As Li Li Li As Li Li Li As Li Li Li As Li Li Li As Li Li Li As Li Li Li As Li Nd N Nd N Nd N Nd N Nd N Nd N Nd N Nd N Nd N Nd N Nd N Nd N Nd N Nd N Nd N Nd N Nd N Nd N Nd N Nd N Nd N Nd N Nd N Nd N Nd N Nd N Nd N Nd N Nd N Nd N Nd N Nd N Nd N Nd N Nd N Nd N Nd N Nd N Nd N Nd N Nd N Nd N Nd N Nd N Nd N Nd N Nd N Nd N Nd N Nd N Nd N Nd N Nd N Nd N", "substrate_atoms": 120, "positions_from_the_learned_potential_A": [[-6.52, 1.25, 6.69], [-8.69, -0.0, 7.95], [-8.69, 2.51, 7.84], [-6.52, 1.25, 9.18], [-8.69, 2.51, 10.44], [-8.69, 0.0, 11.72], [-6.52, 1.25, 11.72], [-8.69, 2.51, 13.01], [-6.52, 1.25, 14.31], [-8.69, 0.0, 15.6], [-8.69, 2.51, 15.6], [-6.52, 1.25, 16.88], [-8.69, 2.51, 18.18], [-8.69, 0.0, 19.47], [-6.52, 1.25, 19.47], [-8.69, 2.51, 20.75], [-6.52, 1.25, 22.06], [-8.69, 0.0, 23.34], [-8.69, 2.51, 23.34], [-6.52, 1.26, 24.59], [-8.7, 2.2, 25.94], [-8.66, -0.29, 28.16], [-6.5, 1.29, 27.16], [-8.67, 2.82, 28.36], [-2.17, 1.25, 6.69], [-4.35, -0.0, 7.95], [-4.34, 2.51, 7.84], [-2.18, 1.25, 9.18], [-4.35, 2.51, 10.44], [-4.34, 0.0, 11.72], [-2.17, 1.25, 11.72], [-4.34, 2.51, 13.01], [-2.17, 1.25, 14.31], [-4.34, 0.0, 15.6], [-4.34, 2.51, 15.6], [-2.17, 1.25, 16.88], [-4.34, 2.51, 18.18], [-4.34, 0.0, 19.47], [-2.17, 1.25, 19.47], [-4.34, 2.51, 20.75], [-2.17, 1.25, 22.06], [-4.34, 0.0, 23.34], [-4.34, 2.51, 23.34], [-2.11, 1.3, 24.57], [-4.37, 2.56, 25.91], [-4.32, 0.07, 26.41], [-2.22, 1.3, 27.08], [-4.86, 2.92, 28.4], [-4.34, 5.02, 6.69], [-6.52, 3.76, 7.95], [-6.52, -1.25, 7.84], [-4.35, 5.01, 9.18], [-6.52, -1.25, 10.44], [-6.52, 3.76, 11.72], [-4.34, 5.02, 11.72], [-6.52, -1.25, 13.01], [-4.34, 5.02, 14.31], [-6.52, 3.76, 15.6], [-6.52, -1.25, 15.6], [-4.34, 5.02, 16.88], [-6.52, -1.25, 18.18], [-6.52, 3.76, 19.47], [-4.34, 5.02, 19.47], [-6.52, -1.25, 20.75], [-4.34, 5.02, 22.06], [-6.52, 3.76, 23.34], [-6.52, -1.25, 23.34], [-4.41, 5.06, 24.57], [-6.78, -1.12, 26.07], [-6.57, 3.84, 26.71], [-4.32, 5.06, 27.08], [-5.23, -0.62, 28.46], [-8.69, -2.51, 6.69], [-0.0, 7.52, 7.95], [-10.86, -1.25, 7.84], [-8.69, -2.51, 9.18], [-0.0, 2.51, 10.44], [0.0, 0.0, 11.72], [-8.69, -2.51, 11.72], [-10.86, -1.25, 13.01], [-8.69, -2.51, 14.31], [0.0, 0.0, 15.6], [-10.86, -1.25, 15.6], [-8.69, -2.51, 16.88], [-10.86, -1.25, 18.18], [0.0, 0.0, 19.47], [-8.69, -2.51, 19.47], [-10.86, -1.25, 20.75], [-8.69, -2.51, 22.06], [0.0, 0.0, 23.34], [-10.86, -1.25, 23.34], [-8.69, -2.58, 24.61], [-10.59, -1.11, 26.06], [-10.81, -3.68, 26.7], [-8.69, -2.55, 27.16], [-1.22, 3.11, 28.46], [-10.86, 1.25, 6.69], [-2.17, 3.76, 7.95], [-2.17, 6.27, 7.84], [-0.0, 5.01, 9.18], [-2.18, 6.27, 10.44], [-2.17, 3.76, 11.72], [-0.0, 5.02, 11.72], [-2.17, 6.27, 13.01], [-0.0, 5.02, 14.31], [-2.17, 3.76, 15.6], [-2.17, 6.27, 15.6], [-0.0, 5.02, 16.88], [-2.17, 6.27, 18.18], [-2.17, 3.76, 19.47], [-0.0, 5.02, 19.47], [-2.17, 6.27, 20.75], [-0.0, 5.02, 22.06], [-2.17, 3.76, 23.34], [-2.17, 6.27, 23.34], [-0.01, 5.02, 24.58], [-2.16, 6.33, 25.92], [-2.21, 3.83, 26.46], [-0.02, 5.06, 27.16], [-1.6, 6.7, 28.41], [-10.47, -2.56, 50.91], [-1.42, 3.08, 50.8], [-1.42, 3.09, 48.35], [-10.48, -2.56, 48.45], [-10.47, -2.56, 45.72], [-1.42, 3.09, 45.72], [-1.42, 3.09, 43.16], [-10.47, -2.56, 43.16], [-10.47, -2.56, 40.61], [-1.42, 3.09, 40.61], [-1.42, 3.09, 38.05], [-10.47, -2.56, 38.05], [-10.47, -2.56, 35.5], [-1.42, 3.09, 35.5], [-1.42, 3.08, 32.87], [-10.46, -2.56, 32.76], [-10.43, -2.56, 30.22], [-1.39, 3.07, 30.38], [-10.47, 1.21, 50.91], [-1.42, 6.84, 50.8], [-1.42, 6.85, 48.35], [-10.48, 1.21, 48.45], [-10.47, 1.21, 45.72], [-1.42, 6.85, 45.72], [-1.42, 6.85, 43.16], [-10.47, 1.21, 43.16], [-10.47, 1.21, 40.61], [-1.42, 6.85, 40.61], [-1.42, 6.85, 38.05], [-10.47, 1.21, 38.05], [-10.47, 1.21, 35.5], [-1.42, 6.85, 35.5], [-1.42, 6.85, 32.87], [-10.48, 1.21, 32.87], [-10.49, 1.21, 30.35], [-1.45, 6.86, 30.37], [-3.23, 1.21, 50.91], [-5.05, 3.08, 50.8], [-5.04, 3.09, 48.35], [-3.24, 1.21, 48.45], [-3.23, 1.21, 45.72], [-5.04, 3.09, 45.72], [-5.04, 3.09, 43.16], [-3.23, 1.21, 43.16], [-3.23, 1.21, 40.61], [-5.04, 3.09, 40.61], [-5.04, 3.09, 38.05], [-3.23, 1.21, 38.05], [-3.23, 1.21, 35.5], [-5.04, 3.09, 35.5], [-5.04, 3.09, 32.87], [-3.22, 1.21, 32.83], [-3.18, 1.19, 30.3], [-5.0, 3.09, 30.37], [-3.23, 4.97, 50.91], [-5.05, -0.69, 50.8], [-5.04, -0.68, 48.35], [-3.24, 4.97, 48.45], [-3.23, 4.97, 45.72], [-5.04, -0.68, 45.72], [-5.04, -0.68, 43.16], [-3.23, 4.97, 43.16], [-3.23, 4.97, 40.61], [-5.04, -0.68, 40.61], [-5.04, -0.68, 38.05], [-3.23, 4.97, 38.05], [-3.23, 4.97, 35.5], [-5.04, -0.68, 35.5], [-5.05, -0.69, 32.86], [-3.24, 4.97, 32.82], [-3.28, 4.95, 30.29], [-5.07, -0.69, 30.39], [-6.85, 1.21, 50.91], [-8.67, 3.08, 50.8], [-8.66, 3.09, 48.35], [-6.86, 1.21, 48.45], [-6.85, 1.21, 45.72], [-8.66, 3.09, 45.72], [-8.66, 3.09, 43.16], [-6.85, 1.21, 43.16], [-6.85, 1.21, 40.61], [-8.66, 3.09, 40.61], [-8.66, 3.09, 38.05], [-6.85, 1.21, 38.05], [-6.85, 1.21, 35.5], [-8.66, 3.09, 35.5], [-8.66, 3.1, 32.87], [-6.84, 1.21, 32.88], [-6.84, 1.22, 30.35], [-8.66, 3.04, 30.37], [-6.85, 4.97, 50.91], [-8.67, -0.69, 50.8], [-8.66, -0.68, 48.35], [-6.86, 4.97, 48.45], [-6.85, 4.97, 45.72], [-8.66, -0.68, 45.72], [-8.66, -0.68, 43.16], [-6.85, 4.97, 43.16], [-6.85, 4.97, 40.61], [-8.66, -0.68, 40.61], [-8.66, -0.68, 38.05], [-6.85, 4.97, 38.05], [-6.85, 4.97, 35.5], [-8.66, -0.68, 35.5], [-8.66, -0.68, 32.85], [-6.87, 4.97, 32.75], [-6.9, 4.97, 30.21], [-8.66, -0.6, 30.34]], "relaxed_positions_A": [[-6.52, 1.25, 6.69], [-8.69, -0.0, 7.95], [-8.69, 2.51, 7.84], [-6.52, 1.25, 9.18], [-8.69, 2.51, 10.44], [-8.69, 0.0, 11.72], [-6.52, 1.25, 11.72], [-8.69, 2.51, 13.01], [-6.52, 1.25, 14.31], [-8.69, 0.0, 15.6], [-8.69, 2.51, 15.6], [-6.52, 1.25, 16.88], [-8.69, 2.51, 18.18], [-8.69, 0.0, 19.47], [-6.52, 1.25, 19.47], [-8.69, 2.51, 20.75], [-6.52, 1.25, 22.06], [-8.69, 0.0, 23.34], [-8.69, 2.51, 23.34], [-6.52, 1.26, 24.6], [-8.69, 2.21, 25.98], [-8.67, -0.31, 28.24], [-6.51, 1.3, 27.21], [-8.67, 2.84, 28.43], [-2.17, 1.25, 6.69], [-4.35, -0.0, 7.95], [-4.34, 2.51, 7.84], [-2.18, 1.25, 9.18], [-4.35, 2.51, 10.44], [-4.34, 0.0, 11.72], [-2.17, 1.25, 11.72], [-4.34, 2.51, 13.01], [-2.17, 1.25, 14.31], [-4.34, 0.0, 15.6], [-4.34, 2.51, 15.6], [-2.17, 1.25, 16.88], [-4.34, 2.51, 18.18], [-4.34, 0.0, 19.47], [-2.17, 1.25, 19.47], [-4.34, 2.51, 20.75], [-2.17, 1.25, 22.06], [-4.34, 0.0, 23.34], [-4.34, 2.51, 23.34], [-2.1, 1.31, 24.59], [-4.37, 2.57, 25.94], [-4.33, 0.07, 26.44], [-2.23, 1.3, 27.11], [-4.85, 2.92, 28.45], [-4.34, 5.02, 6.69], [-6.52, 3.76, 7.95], [-6.52, -1.25, 7.84], [-4.35, 5.01, 9.18], [-6.52, -1.25, 10.44], [-6.52, 3.76, 11.72], [-4.34, 5.02, 11.72], [-6.52, -1.25, 13.01], [-4.34, 5.02, 14.31], [-6.52, 3.76, 15.6], [-6.52, -1.25, 15.6], [-4.34, 5.02, 16.88], [-6.52, -1.25, 18.18], [-6.52, 3.76, 19.47], [-4.34, 5.02, 19.47], [-6.52, -1.25, 20.75], [-4.34, 5.02, 22.06], [-6.52, 3.76, 23.34], [-6.52, -1.25, 23.34], [-4.42, 5.07, 24.59], [-6.79, -1.12, 26.13], [-6.57, 3.84, 26.76], [-4.31, 5.06, 27.1], [-5.22, -0.63, 28.51], [-8.69, -2.51, 6.69], [-0.0, 7.52, 7.95], [-10.86, -1.25, 7.84], [-8.69, -2.51, 9.18], [-0.0, 2.51, 10.44], [0.0, 0.0, 11.72], [-8.69, -2.51, 11.72], [-10.86, -1.25, 13.01], [-8.69, -2.51, 14.31], [0.0, 0.0, 15.6], [-10.86, -1.25, 15.6], [-8.69, -2.51, 16.88], [-10.86, -1.25, 18.18], [0.0, 0.0, 19.47], [-8.69, -2.51, 19.47], [-10.86, -1.25, 20.75], [-8.69, -2.51, 22.06], [0.0, 0.0, 23.34], [-10.86, -1.25, 23.34], [-8.69, -2.58, 24.63], [-10.58, -1.1, 26.11], [-10.81, -3.68, 26.75], [-8.69, -2.55, 27.18], [-1.23, 3.1, 28.51], [-10.86, 1.25, 6.69], [-2.17, 3.76, 7.95], [-2.17, 6.27, 7.84], [-0.0, 5.01, 9.18], [-2.18, 6.27, 10.44], [-2.17, 3.76, 11.72], [0.0, 5.02, 11.72], [-2.17, 6.27, 13.01], [0.0, 5.02, 14.31], [-2.17, 3.76, 15.6], [-2.17, 6.27, 15.6], [0.0, 5.02, 16.88], [-2.17, 6.27, 18.18], [-2.17, 3.76, 19.47], [0.0, 5.02, 19.47], [-2.17, 6.27, 20.75], [0.0, 5.02, 22.06], [-2.17, 3.76, 23.34], [-2.17, 6.27, 23.34], [-0.01, 5.03, 24.6], [-2.16, 6.33, 25.95], [-2.2, 3.84, 26.48], [-0.01, 5.06, 27.21], [-1.61, 6.7, 28.46], [-10.47, -2.57, 50.83], [-1.43, 3.07, 50.73], [-1.42, 3.08, 48.28], [-10.48, -2.57, 48.37], [-10.47, -2.57, 45.64], [-1.42, 3.08, 45.64], [-1.42, 3.08, 43.09], [-10.47, -2.57, 43.09], [-10.47, -2.57, 40.53], [-1.42, 3.08, 40.53], [-1.42, 3.08, 37.98], [-10.47, -2.57, 37.98], [-10.47, -2.57, 35.42], [-1.42, 3.08, 35.42], [-1.42, 3.07, 32.86], [-10.45, -2.57, 32.78], [-10.44, -2.57, 30.3], [-1.39, 3.06, 30.44], [-10.47, 1.2, 50.83], [-1.43, 6.83, 50.73], [-1.42, 6.84, 48.28], [-10.48, 1.2, 48.37], [-10.47, 1.19, 45.64], [-1.42, 6.84, 45.64], [-1.42, 6.84, 43.09], [-10.47, 1.19, 43.09], [-10.47, 1.19, 40.53], [-1.42, 6.84, 40.53], [-1.42, 6.84, 37.98], [-10.47, 1.19, 37.98], [-10.47, 1.19, 35.42], [-1.42, 6.84, 35.42], [-1.42, 6.83, 32.86], [-10.49, 1.2, 32.86], [-10.49, 1.2, 30.39], [-1.45, 6.84, 30.43], [-3.23, 1.2, 50.83], [-5.05, 3.07, 50.73], [-5.04, 3.08, 48.28], [-3.24, 1.2, 48.37], [-3.23, 1.19, 45.64], [-5.04, 3.08, 45.64], [-5.04, 3.08, 43.09], [-3.23, 1.19, 43.09], [-3.23, 1.19, 40.53], [-5.04, 3.08, 40.53], [-5.04, 3.08, 37.98], [-3.23, 1.19, 37.98], [-3.23, 1.19, 35.42], [-5.04, 3.08, 35.42], [-5.05, 3.07, 32.86], [-3.21, 1.2, 32.83], [-3.18, 1.18, 30.37], [-5.0, 3.08, 30.42], [-3.23, 4.96, 50.83], [-5.05, -0.7, 50.73], [-5.04, -0.69, 48.28], [-3.24, 4.96, 48.37], [-3.23, 4.96, 45.64], [-5.04, -0.69, 45.64], [-5.04, -0.69, 43.09], [-3.23, 4.96, 43.09], [-3.23, 4.96, 40.53], [-5.04, -0.69, 40.53], [-5.04, -0.69, 37.98], [-3.23, 4.96, 37.98], [-3.23, 4.96, 35.42], [-5.04, -0.69, 35.42], [-5.05, -0.69, 32.86], [-3.25, 4.96, 32.82], [-3.29, 4.94, 30.36], [-5.07, -0.7, 30.44], [-6.85, 1.2, 50.83], [-8.67, 3.07, 50.73], [-8.66, 3.08, 48.28], [-6.86, 1.2, 48.37], [-6.85, 1.19, 45.64], [-8.66, 3.08, 45.64], [-8.66, 3.08, 43.09], [-6.85, 1.19, 43.09], [-6.85, 1.19, 40.53], [-8.66, 3.08, 40.53], [-8.66, 3.08, 37.98], [-6.85, 1.19, 37.98], [-6.85, 1.19, 35.42], [-8.66, 3.08, 35.42], [-8.66, 3.09, 32.86], [-6.84, 1.2, 32.86], [-6.84, 1.2, 30.39], [-8.66, 3.03, 30.43], [-6.85, 4.96, 50.83], [-8.67, -0.7, 50.73], [-8.66, -0.69, 48.28], [-6.86, 4.96, 48.37], [-6.85, 4.96, 45.64], [-8.66, -0.69, 45.64], [-8.66, -0.69, 43.09], [-6.85, 4.96, 43.09], [-6.85, 4.96, 40.53], [-8.66, -0.69, 40.53], [-8.66, -0.69, 37.98], [-6.85, 4.96, 37.98], [-6.85, 4.96, 35.42], [-8.66, -0.69, 35.42], [-8.66, -0.69, 32.85], [-6.88, 4.96, 32.78], [-6.89, 4.96, 30.3], [-8.66, -0.61, 30.4]], "largest_force_eV_per_A": 0.032}, "notes_on_the_results": {"warnings": ["In r²SCAN's narrower gaps the two crystals' bands overlap, so charge that passes between them may make the offsets too small.", "The joined cell has rearranged, moving an atom of Li in Li₃As by 1.4 Å, and another search could end elsewhere."]}, "run_times": ["structure search with the learned potential PET-MAD and D3 (228 atoms): 233 s on 16 vCPUs (Intel Xeon).", "r²SCAN+rVV10 potentials and edges of a bulk crystal in our DFT code, 2 runs (2 to 8 atoms): 4 to 6 s each on 16 vCPUs (AMD EPYC, Intel Xeon).", "HSE06 band edges of a bulk crystal in our DFT code (8 atoms): 6 s on 16 vCPUs (AMD EPYC).", "HSE06 band edges of a bulk crystal in our DFT code (2 atoms): 11 s on 16 vCPUs (Intel Xeon).", "r²SCAN+rVV10 relaxation of a slab in our DFT code, 3 runs (108 to 228 atoms): 40 to 559 s each on 16 vCPUs (AMD EPYC, Intel Xeon).", "r²SCAN+rVV10 single point of a slab in our DFT code, 3 runs (108 to 228 atoms): 29 to 512 s each on 16 vCPUs (AMD EPYC, Intel Xeon)."]}